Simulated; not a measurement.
{"formula": "Fr2KAgF6", "space_group": "Fm-3m", "property": "magnetic ground state among collinear orders", "method": {"name": "r²SCAN", "program": "dft", "known_error": "On insulators without a U in our tests, it told rightly whether a magnet has a net moment or is an antiferromagnet in 124 of 135, missed measured ordered moments by 0.4 μB on average, and gave an order to 9 of 22 that really have none."}, "notes": ["The moments are spins alone, and a site's is that within a sphere whose radius is about 0.4 of its atom's shortest bond.", "The values with spin–orbit coupling rest on a further run, with no atom moved and the spins started along c. All the others leave it out.", "Nearly all the compounds of Fr from which the hull is built are copies of like elements' compounds, so a missing competing phase is likelier than usual."], "caution": "Some of these results are doubtful; see the notes after them.", "values": {"magnetic_order": "antiferromagnetic", "kind_of_order_is_decided_in_this_method": true, "net_moment_μB_per_formula_unit": 0.0, "site_moments_μB": {"Ag": [0.96, -0.96], "F": [0.17, -0.17]}, "with_spin_orbit": {"sizes_of_spin_moments_μB": {"Ag": 0.95, "F": 0.17}}, "without_it_on_the_same_k_points": {"sizes_of_spin_moments_μB": {"Ag": 0.96, "F": 0.17}}, "list_of_orders": [{"order": "the ground state's order (spins opposed in half of the Ag–Ag pairs at 6.57 Å)", "energy_meV_per_magnetic_atom": -2.1}, {"order": "spins opposed in 2/3 of the Ag–Ag pairs at 6.57 Å", "energy_meV_per_magnetic_atom": -0.3}, {"order": "parallel spins", "energy_meV_per_magnetic_atom": 0}, {"order": "no moments", "energy_meV_per_magnetic_atom": 726}]}, "structure": {"cell": {"a": 9.295}, "sites": [["Fr", "8c", 0.25, 0.25, 0.25], ["K", "4a", 0, 0, 0], ["Ag", "4b", 0.5, 0.5, 0.5], ["F", "24e", 0.2758, 0, 0]], "relaxed_in": "r²SCAN", "starting_structure": "a guess, made by putting other elements into another crystal's structure, with its cell estimated from like compounds, by learned potentials and a fit to DFT's volumes"}, "ground_state": {"method": "r²SCAN", "program": "dft", "energy_above_hull_meV_per_atom": 0}, "notes_on_the_results": {"notes": ["By their coarse meshes of k-points, the list's energies can be several meV off.", "Spins are opposed in half of the Ag–Ag pairs at 6.57 Å and in all at 9.30 Å. The spins form alternating (111) layers, 5.4 Å apart. With its spins parallel, the net moment is 2.00 μB per formula unit, which counts the spin outside the spheres too.", "This is the lowest state found from four collinear starts. The list's distances and energies, per Ag, are from rougher runs with fewer k-points, on the structure relaxed from parallel spins. With the full k-points, and relaxed only where that promised a gain, this state lies 2.1 meV per Ag below parallel spins. Relaxing this order promised next to no gain, so its structure is the one to which the parallel start relaxed. In the list, the state at +726 is a metal.", "Without a U, the gap in r²SCAN of a compound with moments on an open d shell can be several times too narrow."]}}